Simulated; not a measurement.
{"formula": "Sr2Al2GeO7", "space_group": "P2_1", "property": "elastic stiffness", "method": {"name": "r²SCAN, from the stresses under strains of about 1% with the atoms relaxed, at 0 K", "program": "dft", "known_error": "In our tests of r²SCAN on semiconductors and insulators without moments, the bulk modulus was typically 6% from the measured one (167 crystals), and the shear modulus 4%, mostly too high (57)."}, "notes": ["The constants are the independent ones, in Voigt's notation, with x along a and y in the plane of a and b.", "The first three moduli are a polycrystal's, as Hill's means of Reuss's and Voigt's bounds, and they give the sound speeds and the Debye temperature. The hydrostatic bulk modulus is a single crystal's, in the limit of zero pressure. The minimum conductivity is Cahill's estimate of what vibrations alone would carry in the same solid fully disordered, at high temperature, and isn't the crystal's.", "An elastically stable crystal can still have unstable vibrations.", "The remaining notes are on the crystal's structure and ground state.", "The gap in r²SCAN is typically 20 to 30% too narrow, by our tests."], "values": {"bulk_modulus_GPa": 99.8, "shear_modulus_GPa": 51.8, "young_modulus_GPa": 132, "poisson_ratio": 0.28, "elastically_stable": true, "elastic_constants_GPa": {"C11": 155, "C12": 58.1, "C13": 57.4, "C22": 186, "C23": 74.5, "C33": 184, "C44": 67.4, "C55": 43.5, "C66": 41.2, "C15": 0.6, "C25": -0.6, "C35": -0.7, "C46": -0.2}, "density_g_per_cm3": 4.1, "hydrostatic_bulk_modulus_GPa": 99.0, "bulk_modulus_bounds_GPa": [99.0, 100], "shear_modulus_bounds_GPa": [50.9, 52.7], "universal_anisotropy_index": 0.19, "bulk_over_shear_modulus": 1.93, "young_moduli_along_x_y_z_GPa": [129, 147, 145], "linear_compressibilities_along_x_y_z_per_TPa": [4.29, 2.86, 2.95], "longitudinal_sound_speed_km_per_s": 6.42, "transverse_sound_speed_km_per_s": 3.55, "mean_sound_speed_km_per_s": 3.96, "debye_temperature_K": 490, "minimum_lattice_thermal_conductivity_W_per_m_K": 1.3}, "structure": {"cell": {"a": 5.337, "b": 7.921, "c": 7.93, "beta": 90.72}, "sites": [["Sr", "2a", 0.0058, 0, 0.3988], ["Sr", "2a", 0.0176, 0.3219, 0.0749], ["Al", "2a", 0.4681, 0.5225, 0.8949], ["Al", "2a", 0.4991, 0.6673, 0.25], ["Ge", "2a", 0.4644, 0.8097, 0.6082], ["O", "2a", 0.2101, 0.0236, 0.111], ["O", "2a", 0.2135, 0.3069, 0.3924], ["O", "2a", 0.3114, 0.7452, 0.4184], ["O", "2a", 0.3182, 0.335, 0.8236], ["O", "2a", 0.3187, 0.0051, 0.6519], ["O", "2a", 0.3237, 0.5744, 0.0874], ["O", "2a", 0.3295, 0.6747, 0.7572]], "relaxed_in": "r²SCAN", "starting_structure": "a guess, made by putting other elements into another crystal's structure, and relaxing or resizing it with learned potentials"}, "ground_state": {"method": "r²SCAN", "program": "dft", "energy_above_hull_meV_per_atom": 0, "magnetic_order": "none"}, "run_times": {"this_property": ["r²SCAN relaxation in a fixed cell for the elastic constants, 9 runs (24 atoms, 54 k-points): from 13 s (1 step) to 74 s (5 steps) on 16 vCPUs (AMD EPYC), summing to 5.5 min."]}}